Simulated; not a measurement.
{"formula": "Mn6NiRh", "space_group": "P4/mmm", "property": "magnetic ground state among collinear orders", "method": {"name": "r²SCAN", "program": "dft", "known_error": "On metals of V to Ni other than oxides and halides in our tests, it told rightly whether a magnet has a net moment or is an antiferromagnet in 82 of 96, made strong magnets' net moments 14% too large on average, and gave moments to 13 of 22 that have no magnetic order. Its competing phases and elements may have used any of our builds. Put on one zero, their energies agreed within 0.13 meV per atom in nine of ten, but about one magnetic run in fifty ended in another state."}, "notes": ["The moments are spins alone, and a site's is that within a sphere whose radius is about 0.4 of its atom's shortest bond.", "A label such as Mn1 counts that element's sites, in the structure's order.", "Moments that are too large can reverse the polarisation's sign, as they do in iron.", "In our tests r²SCAN made most magnetic metals' net moments too large, a few by over half. A weak moment can be several times too large, and even a large one may not be real.", "r²SCAN's large moments on Mn made several metals' volumes over 5% too large in our tests."], "caution": "Some of these results are doubtful; see the notes after them.", "structure": {"cell": {"a": 3.813, "c": 7.385}, "sites": [["Mn", "1a", 0, 0, 0], ["Mn", "1b", 0, 0, 0.5], ["Mn", "4i", 0, 0.5, 0.2429], ["Ni", "1c", 0.5, 0.5, 0], ["Rh", "1d", 0.5, 0.5, 0.5]], "relaxed_in": "r²SCAN", "starting_structure": "a guess, made by putting other elements into another crystal's structure, and relaxing or resizing it with learned potentials"}, "values": {"magnetic_order": "ferrimagnetic", "kind_of_order_is_decided_in_this_method": true, "net_moment_μB_per_formula_unit": 7.02, "magnetisation_T": 0.76, "site_moments_μB": {"Mn1": -3.75, "Mn2": -3.88, "Mn3": 3.54, "Ni": 0.41, "Rh": 0.14}, "spin_polarisation_at_fermi_level_percent": -66, "list_of_orders": [{"order": "the ground state's order (spins opposed in all of the Mn1–Mn3 pairs at 2.62 Å, all of the Mn2–Mn3 pairs at 2.69 Å and none of the Mn3–Mn3 pairs at 3.59 Å)", "energy_meV_per_magnetic_atom": -322}, {"order": "spins opposed in half of the Mn1–Mn3 pairs at 2.62 Å, half of the Mn2–Mn3 pairs at 2.69 Å and all of the Mn3–Mn3 pairs at 3.59 Å", "energy_meV_per_magnetic_atom": -278}, {"order": "spins opposed in half of the Mn1–Mn3 pairs at 2.62 Å, half of the Mn2–Mn3 pairs at 2.69 Å and none of the Mn3–Mn3 pairs at 3.59 Å", "energy_meV_per_magnetic_atom": -273}, {"order": "parallel spins", "energy_meV_per_magnetic_atom": 0}]}, "ground_state": {"method": "r²SCAN", "program": "dft", "energy_above_hull_meV_per_atom": 18}, "notes_on_the_results": {"notes": ["By their coarse meshes of k-points, the list's energies can be several meV off.", "The polarisation is averaged over about 0.1 eV, and is negative since it favours the minority spin.", "Spins are opposed in all of the Mn1–Mn3 pairs at 2.62 Å and in all of the Mn2–Mn3 pairs at 2.69 Å.", "This is the lowest state found from 30 collinear starts. The list's distances and energies, per Mn, are from rougher runs with fewer k-points, on one structure close to the final one. With the two compared states relaxed and with the full k-points, this state lies 233 meV per Mn below parallel spins. The list leaves out further states, from −251 up.", "By our own fit to the orders' energies, the couplings compete. So a non-collinear order, which this search leaves out, may be lower."]}}